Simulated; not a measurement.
{"subject": "Segregation of Mg to the Σ7 (321)[-111] symmetric tilt boundary of Rh (fcc)", "series": ["Guests at the Σ7 (321)[-111] symmetric tilt boundary of Rh (fcc), in which the guest changes", "Mg at the grain boundaries of Rh (fcc), in which the boundary changes", "Mg at the Σ7 (321)[-111] symmetric tilt boundary of fcc metals, in which the host changes"], "method": "Plane-wave PAW r²SCAN, at a cutoff of 450 eV, with no spin–orbit coupling, zero-point energy or entropy. The periodic cell has 144 sites and one guest for every 0.81 nm² of the boundary, 8.5 Å from its images. Its size is fixed, and its second boundary, whose atoms are held, is 12.4 Å away. The learned potential PET-MAD proposed forms at the boundary from 22 starts. r²SCAN relaxed 6 of those forms, mostly the likeliest to be lowest. The perfect crystal, in a cell of 108 sites, was searched likewise. The starts had the guest both on sites and in holes, and an atom that it replaces goes to the perfect crystal. A guest beside a vacancy wasn't tried, and a large one may lie lower there. Relaxations ran to 0.015 eV/Å, looser than the program's default, on 5 k-points with a Gaussian smearing of 0.25 eV. Each energy is a single point on 29 k-points, at a smearing of 0.15 eV, with a search for lower electronic states, extrapolated to no smearing. In those the program solves a few k-points and interpolates to the rest, which isn't its default, and the search's trials take a coarser mesh. The other cells' meshes are about as dense. The other methods are such single points on r²SCAN's lowest structures, scaled to their own volume of Rh: PBEsol (360 eV, lengths × 0.9943) and RPBE (360 eV, lengths × 1.0142). Neighbours are an element's atoms up to 1.25 times as far as its nearest. A segregation energy is a form's energy less that of the guest's lowest form in the perfect crystal, so a negative one means that the boundary binds it. Whether the guest would dissolve or precipitate isn't tested.", "known_errors": "In our tests on 14 cases in metals, twice the area moved the lowest segregation energy by 0.04 eV on average (6% of the mean size, and at most 0.20 eV), and the change in the work of separation by 0.05 eV on average (5% of the mean size, and at most 0.39 eV). Harder searches on other potentials found a form over 0.05 eV lower, in the bulk or at the boundary, in none of 40 random cases, and on the faces in 1 of 40.", "lab_check": "This sort missed its lab check, of segregation energies in metals. Differences between guests' enthalpies in one metal were off by 0.43 eV, or 139% of their measured size. The median of three of our higher-energy boundaries stood for a polycrystal. Ours is the lowest site's energy at 0 K, while a measurement is made hot, and averages over many sites.", "clean_boundary": {"method": "r²SCAN", "crystal": "fcc", "sigma": 7, "disorientation_deg": 38.21, "energy_J_m2": 1.349, "excess_volume_A": 0.25, "work_of_separation_J_m2": 4.01, "roomiest_hole_radius_A": 2.13, "roomiest_hole_radius_in_the_bulk_A": 1.9, "repeat_in_coincidence_cells": 1, "found_by": "A search of 1,778 trials on interatomic potentials, ranked by the learned PET-MAD, varied the grains' slide, the boundary's number of atoms and its repeat, at the crystal's composition. r²SCAN relaxed the lowest candidates, and this is the lowest of those that ended soundly, or the simplest that ties with it."}, "in_the_perfect_crystal": [{"form": "in place of Rh", "r²SCAN": {"site_without_the_guest": {"neighbours": "12 Rh at a mean 2.69 Å", "Voronoi_volume_A3": 13.7}, "guest_to_neighbours_A": {"Rh": [2.7, 2.7, 2.7, 2.7, 2.7, 2.7, 2.7, 2.7, 2.7, 2.7, 2.7, 2.7]}, "guest_Voronoi_volume_A3": 14.0, "largest_move_of_the_host_A": 0.02, "guest_Bader_charge_e": 1.62}}], "at_the_boundary": [{"form": "in place of Rh, 1.9 Å from the plane", "such_places_per_nm2": 7.4, "r²SCAN": {"site_without_the_guest": {"neighbours": "12 Rh at a mean 2.74 Å", "Voronoi_volume_A3": 14.5}, "guest_to_neighbours_A": {"Rh": [2.65, 2.67, 2.67, 2.72, 2.73, 2.73, 2.75, 2.77, 2.79, 2.8, 2.88, 3.05]}, "guest_Voronoi_volume_A3": 15.2, "largest_move_of_the_host_A": 0.11, "guest_Bader_charge_e": 1.62, "segregation_energy_eV": -0.18}}, {"form": "in place of Rh, 3.4 Å from the plane", "such_places_per_nm2": 7.4, "r²SCAN": {"site_without_the_guest": {"neighbours": "12 Rh at a mean 2.70 Å", "Voronoi_volume_A3": 13.9}, "guest_to_neighbours_A": {"Rh": [2.69, 2.69, 2.7, 2.71, 2.71, 2.71, 2.71, 2.73, 2.74, 2.74, 2.75, 2.77]}, "guest_Voronoi_volume_A3": 14.3, "largest_move_of_the_host_A": 0.04, "guest_Bader_charge_e": 1.62, "segregation_energy_eV": -0.16}}, {"form": "in place of Rh, 0.8 Å from the plane (the roomiest site)", "such_places_per_nm2": 7.4, "r²SCAN": {"site_without_the_guest": {"neighbours": "10 Rh at a mean 2.68 Å", "Voronoi_volume_A3": 14.9}, "guest_to_neighbours_A": {"Rh": [2.52, 2.56, 2.59, 2.67, 2.71, 2.74, 2.8, 2.87, 2.94, 3.0, 3.03]}, "guest_Voronoi_volume_A3": 15.6, "largest_move_of_the_host_A": 0.15, "guest_Bader_charge_e": 1.61, "segregation_energy_eV": -0.1}}, {"form": "in place of Rh, 2.4 Å from the plane", "such_places_per_nm2": 7.4, "r²SCAN": {"site_without_the_guest": {"neighbours": "11 Rh at a mean 2.67 Å", "Voronoi_volume_A3": 14.2}, "guest_to_neighbours_A": {"Rh": [2.63, 2.63, 2.65, 2.67, 2.69, 2.7, 2.7, 2.71, 2.75, 2.76, 2.78]}, "guest_Voronoi_volume_A3": 14.7, "largest_move_of_the_host_A": 0.06, "guest_Bader_charge_e": 1.61, "segregation_energy_eV": -0.02}}, {"form": "in place of Rh, 1.4 Å from the plane", "such_places_per_nm2": 7.4, "r²SCAN": {"site_without_the_guest": {"neighbours": "11 Rh at a mean 2.69 Å", "Voronoi_volume_A3": 14.5}, "guest_to_neighbours_A": {"Rh": [2.58, 2.64, 2.65, 2.69, 2.71, 2.75, 2.77, 2.79, 2.8, 2.81, 2.92]}, "guest_Voronoi_volume_A3": 15.3, "largest_move_of_the_host_A": 0.15, "guest_Bader_charge_e": 1.6, "segregation_energy_eV": 0.0}}, {"form": "in place of Rh, 3.0 Å from the plane (the tightest site)", "such_places_per_nm2": 7.4, "r²SCAN": {"site_without_the_guest": {"neighbours": "12 Rh at a mean 2.67 Å", "Voronoi_volume_A3": 13.5}, "guest_to_neighbours_A": {"Rh": [2.63, 2.65, 2.66, 2.67, 2.67, 2.68, 2.68, 2.69, 2.72, 2.72, 2.72, 2.76]}, "guest_Voronoi_volume_A3": 13.7, "largest_move_of_the_host_A": 0.04, "guest_Bader_charge_e": 1.61, "segregation_energy_eV": 0.08}}], "lowest_form": {"segregation_energy_eV": {"r²SCAN": -0.18, "PBEsol": -0.21, "RPBE": -0.19}, "agreement": "The methods agree on the sign. In r²SCAN, PBEsol and RPBE the boundary binds the guest. They span 0.03 eV, or 14% of the largest."}, "cohesion": {"method": "The cell is parted at the weakest cut that was found for the clean boundary (others may be as weak) by 13 Å of vacuum, with a dipole correction, and relaxed. The change in the work of separation is the guest's energy on the faces less that in its lowest form at the boundary (Rice and Wang's measure), so a positive one strengthens it and a negative one embrittles it. This is ideal brittle parting, with no plasticity, and it matters only as far as the guest gathers there. r²SCAN relaxed 4 of the potential's forms on the faces.", "lab_check": "This sort passed its lab check, of the sign of a guest's effect on cohesion in metals. Most of those measurements are loose, and the size of the change is unchecked.", "doubts": ["Some of these results are doubtful; see the notes after them."], "with_the_guest_in_its_lowest_form_on_or_just_under_either_face": {"form": "in place of Rh, 0.2 Å beyond the outermost plane of a face", "r²SCAN": {"site_without_the_guest": {"neighbours": "6 Rh at a mean 2.62 Å"}, "guest_to_neighbours_A": {"Rh": [2.68, 2.72, 2.72, 2.74, 2.77, 2.82]}, "largest_move_of_the_host_A": 0.07, "guest_Bader_charge_e": 1.46, "change_in_work_function_eV": -0.29, "segregation_energy_eV": -1.15}, "change_in_work_of_separation_eV_per_guest": {"r²SCAN": -0.97, "PBEsol": -1.26, "RPBE": -0.78}, "at_this_coverage": {"r²SCAN": {"J_m2": -0.19, "percent_of_the_clean_work": -4.8}}, "agreement": "The methods agree on the sign. In r²SCAN, PBEsol and RPBE it lowers the work of separation of the boundary. They span 0.48 eV, or 38% of the largest."}, "with_the_guest_left_where_that_cut_finds_it": {"form": "in place of Rh, 1.1 Å beneath the outermost plane of a face, though open to the vacuum", "r²SCAN": {"site_without_the_guest": {"neighbours": "10 Rh at a mean 2.67 Å", "Voronoi_volume_A3": 17.5}, "guest_to_neighbours_A": {"Rh": [2.68, 2.69, 2.69, 2.71, 2.73, 2.76, 2.78, 2.84, 2.89, 2.91]}, "largest_move_of_the_host_A": 0.17, "guest_Bader_charge_e": 1.58, "change_in_work_function_eV": -0.04, "segregation_energy_eV": -0.4}, "change_in_work_of_separation_eV_per_guest": {"r²SCAN": -0.22, "PBEsol": -0.29, "RPBE": -0.19}, "at_this_coverage": {"r²SCAN": {"J_m2": -0.04, "percent_of_the_clean_work": -1.1}}, "agreement": "The methods agree on the sign. In r²SCAN, PBEsol and RPBE it lowers the work of this parting, which isn't the easiest. They span 0.10 eV, or 34% of the largest."}, "notes_on_the_results": {"doubts": ["In r²SCAN, on the faces, the cell without the guest is magnetic, which may be an artefact."]}}, "structure": {"about": "The lowest form at the boundary, relaxed in r²SCAN, in Å, from the guest outwards. The boundary is normal to z.", "cell": [[8.777, -4.105, 0.0], [2.194, 8.21, 0.0], [0.0, 0.0, 24.875]], "atoms": "Mg 0.00 0.00 0.00; Rh -1.17 0.27 2.37; Rh -0.03 -2.65 0.38; Rh 2.32 0.25 1.30; Rh -2.21 1.53 0.41; Rh 2.18 -1.50 -0.65; Rh -0.04 2.64 -0.67; Rh 2.20 1.16 -1.16; Rh -2.21 -0.31 -1.63; Rh -0.02 -1.78 -2.15; Rh -0.02 0.86 -2.66; Rh -2.35 -1.37 0.95; Rh 0.89 -1.34 2.60; Rh 2.02 2.71 0.94; Rh 1.03 1.48 3.14; Rh -2.20 -2.92 -1.17; Rh -2.21 2.32 -2.15; Rh 2.15 -0.60 -3.17; Rh -1.28 2.76 2.64; Rh -4.34 0.25 1.27; Rh 0.04 4.36 1.27; Rh 4.26 -1.37 0.93; Rh 1.10 -3.84 2.31; Rh -1.18 -1.51 4.22; Rh -2.19 4.10 -0.11; Rh 4.38 1.53 0.39; Rh 2.20 -4.11 -0.11; Rh 4.38 -0.31 -1.62; Rh -4.38 1.15 -1.17; Rh -4.41 -1.50 -0.65; Rh -0.01 -4.42 -1.63; Rh 2.17 -3.24 -2.65; Rh 2.16 2.04 -3.68; Rh -0.03 3.50 -3.19; Rh -2.22 0.57 -4.16; Rh -2.22 -2.06 -3.68; Rh -0.04 -0.91 -4.70; Rh 3.26 -0.02 3.72; Rh -3.37 -0.03 3.73; Rh -1.16 1.16 4.75; Rh 3.23 -2.59 3.15; Rh -3.35 -2.60 3.17; Rh 1.03 -0.31 5.19; Rh 4.37 2.34 -2.16; Rh -0.03 -3.54 -4.18; Rh -0.03 1.73 -5.20; Rh -4.43 -0.61 -3.19; Rh 1.06 4.08 3.69; Rh 1.03 -2.94 4.72; Rh 3.21 2.60 4.21; Rh -3.29 4.37 2.31; Rh -3.37 2.60 4.22; Rh -2.22 4.96 -2.66; Rh 4.36 0.57 -4.16; Rh 4.36 -2.06 -3.68; Rh 2.16 0.27 -5.68; Rh 2.16 -2.38 -5.18; Rh -2.23 3.19 -4.70; Rh 1.03 2.32 5.72; Rh -1.16 3.80 5.20; Rh -2.23 -1.19 -6.21; Rh 3.22 -1.78 5.73; Rh 3.12 -5.45 2.63; Rh -1.17 -0.61 6.76; Rh -3.36 -1.79 5.74; Rh 3.22 0.86 6.23; Rh -1.17 -3.25 6.24; Rh -3.37 0.86 6.24; Rh -0.03 4.38 -5.69; Rh 2.16 2.91 -6.21; Rh 2.16 -5.01 -4.71; Rh -4.42 0.27 -5.69; Rh -4.42 -2.38 -5.19; Rh -0.04 -2.66 -6.72; Rh -2.23 1.44 -6.72; Rh -0.05 -0.03 -7.25; Rh 3.22 -4.41 5.20; Rh 1.03 -2.06 7.25; Rh -1.17 2.04 7.26; Rh 4.35 -1.19 -6.21; Rh 1.04 0.57 7.74; Rh -3.35 5.27 4.73; Rh 4.35 1.45 -6.72; Rh -0.05 2.61 -7.70; Rh 2.14 -1.50 -7.70; Rh 1.02 -4.71 6.75; Rh -3.36 3.50 6.76; Rh 2.16 1.17 -8.23; Rh -2.25 4.08 -7.25; Rh 2.14 -4.13 -7.25; Rh 3.22 -0.91 8.28; Rh 1.03 3.19 8.28; Rh -3.36 -0.91 8.28; Rh -4.44 -1.50 -7.70; Rh -2.23 -2.94 -8.23; Rh -2.28 -0.32 -8.75; Rh 3.23 -3.53 7.74; Rh -1.16 4.68 7.75; Rh -1.16 -2.38 8.76; Rh 5.41 2.04 7.26; Rh -1.15 0.27 9.26; Rh -4.43 1.17 -8.23; Rh -0.06 -1.84 -9.27; Rh 3.23 1.73 8.76; Rh -3.35 1.73 8.76; Rh 4.31 -0.32 -8.75; Rh -0.08 -4.43 -8.75; Rh -2.25 2.26 -9.27; Rh 0.06 1.02 -9.80; Rh 1.04 -1.19 9.78; Rh 1.04 -3.84 9.26; Rh -1.15 2.91 9.79; Rh 2.07 -0.60 -10.12; Rh 1.04 1.44 10.29; Rh 4.33 2.26 -9.27; Rh 2.25 -3.09 -9.80; Rh -0.13 3.50 -10.12; Rh -3.35 4.37 9.26; Rh -4.52 -0.60 -10.12; Rh 3.23 -2.66 10.29; Rh -3.35 -2.66 10.29; Rh -1.22 -0.60 -11.17; Rh -2.13 5.12 -9.80; Rh 3.22 -0.03 10.82; Rh -3.36 -0.03 10.82; Rh -1.16 -1.50 11.28; Rh 3.23 -5.30 9.79; Rh 1.03 4.08 10.82; Rh -1.15 1.16 11.80; Rh -1.04 -3.09 -11.50; Rh -3.23 1.02 -11.50; Rh 3.35 1.02 -11.50; Rh 3.23 2.61 11.28; Rh -3.36 2.61 11.28; Rh 0.97 -4.71 -11.17; Rh -3.42 3.50 -11.17; Rh 1.05 -2.94 11.80; Rh 1.04 2.26 -12.03; Rh 1.01 -0.32 12.32; Rh 3.23 -1.84 -12.03; Rh -3.35 -1.84 -12.03; Rh -1.18 3.79 12.32; Rh -3.34 5.27 11.80; Rh 3.21 -4.43 12.32"}, "run_times": ["relaxations with the learned potential PET-MAD, which propose the guest's sites, 3 runs (108 to 144 atoms): 86 to 161 s each on 16 vCPUs (AMD EPYC, Intel Xeon).", "r²SCAN relaxation, 11 runs (108 to 144 atoms): 100 to 1,385 s each on 8 vCPUs (AMD EPYC, Intel Xeon).", "r²SCAN single point, with a search for lower electronic states, in the DFT code, 3 runs (108 to 144 atoms): 33 to 125 s each on one H200.", "r²SCAN single point, with a search for lower electronic states, in the DFT code, 8 runs (108 to 144 atoms): 465 to 2,921 s each on 16 vCPUs (AMD EPYC, AMD EPYC 9755, Intel Xeon, Intel Xeon 6975P-C).", "PBEsol stresses of the perfect crystal, for its lattice, in the DFT code (1 atoms): 6 s on 16 vCPUs (AMD EPYC).", "PBEsol single point, with a search for lower electronic states, in the DFT code, 2 runs (108 atoms): 144 to 258 s each on 8 vCPUs (AMD EPYC).", "RPBE stresses of the perfect crystal, for its lattice, in the DFT code (1 atoms): 5 s on 16 vCPUs (AMD EPYC).", "RPBE single point, with a search for lower electronic states, in the DFT code, 2 runs (108 atoms): 247 to 452 s each on 8 vCPUs (AMD EPYC).", "PBEsol single point, with a search for lower electronic states, in the DFT code (144 atoms): 475 s on 16 vCPUs (Intel Xeon).", "PBEsol single point, with a search for lower electronic states, in the DFT code, 2 runs (144 atoms): 23 to 34 s each on one H200.", "RPBE single point, with a search for lower electronic states, in the DFT code (144 atoms): 525 s on 16 vCPUs (AMD EPYC).", "RPBE single point, with a search for lower electronic states, in the DFT code, 2 runs (144 atoms): 36 to 40 s each on one H200.", "r²SCAN relaxation, 6 runs (144 to 145 atoms): 848 to 1,967 s each on 16 vCPUs (AMD EPYC, AMD EPYC 9755, Intel Xeon).", "r²SCAN relaxation (144 atoms): 22 s on one H200.", "r²SCAN single point, with a search for lower electronic states, in the DFT code, 3 runs (144 to 145 atoms): 2,431 to 3,797 s each on 32 vCPUs (AMD EPYC, Intel Xeon).", "r²SCAN relaxation, 3 runs (144 to 145 atoms): 24 to 28 s each on one H100.", "r²SCAN single point, with a search for lower electronic states, in the DFT code, 3 runs (144 to 145 atoms): 137 to 160 s each on one H100.", "PBEsol single point, with a search for lower electronic states, in the DFT code, 2 runs (144 atoms): 33 to 35 s each on one H100.", "RPBE single point, with a search for lower electronic states, in the DFT code, 2 runs (144 atoms): 51 to 52 s each on one H100."]}